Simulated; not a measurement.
{"formula": "K3PO3Se", "space_group": "P2_1/m", "property": "effective masses", "method": {"name": "r²SCAN without spin–orbit coupling or phonons, as the bare bands' conductivity masses, averaged over each edge's carriers at 300 K", "program": "The DFT code and BoltzTraP2 26.3.1", "known_error": "We have no test on bands as narrow as its holes', whose masses depend strongly on the functional, and whose real carriers often hop as small polarons, while in our tests the electrons' masses of 12 semiconductors were 8% off HSE06's."}, "notes": ["A carrier's mass is the harmonic mean over directions.", "The distance to the next band is the least at one k-point, among the states within 0.1 eV of the edge.", "Values are capped at 50 mₑ. A heavier mass is only rough, and the interpolation's noise can make it far too light.", "Coordinates of k are in the reciprocal axes of the conventional cell.", "The remaining notes are on the crystal's structure and ground state.", "The gap in r²SCAN is typically 20 to 30% too narrow, by our tests."], "values": {"electron_mass_mₑ": 0.42, "electron_masses_by_direction_mₑ": {"at 12° from [10−1]": 0.35, "along b": 0.46, "at 5° from [101]": 0.5}, "electron_density_of_states_mass_mₑ": 0.42, "effective_density_of_conduction_states_at_300_K_per_cm3": 6.9e+18, "conduction_bottom_at": "Γ", "distance_to_the_next_conduction_band_eV": 0.92, "hole_mass_mₑ": 9.6, "hole_masses_by_direction_mₑ": {"along b": 3.8, "at 17° from c": 31, "at 17° from the normal to the bc plane": "over 50"}, "hole_density_of_states_mass_mₑ": 10, "effective_density_of_valence_states_at_300_K_per_cm3": 8e+20, "valence_top_at": "zone-boundary point k = (0, 0, 0.5)", "distance_to_the_next_valence_band_eV": 0.03}, "structure": {"cell": {"a": 6.652, "b": 5.785, "c": 8.819, "beta": 103.78}, "sites": [["K", "2e", 0.1737, 0.25, 0.0322], ["K", "2e", 0.274, 0.25, 0.488], ["K", "2e", 0.736, 0.25, 0.2386], ["P", "2e", 0.8204, 0.25, 0.7045], ["O", "2e", 0.7081, 0.25, 0.5315], ["O", "4f", 0.0511, 0.5308, 0.2478], ["Se", "2e", 0.5747, 0.25, 0.8449]], "relaxed_in": "r²SCAN", "starting_structure": "a guess, made by putting other elements into another crystal's structure, and relaxing or resizing it with learned potentials"}, "ground_state": {"method": "r²SCAN", "program": "dft", "energy_above_hull_meV_per_atom": 0, "magnetic_order": "none"}, "notes_on_the_results": {"notes": ["Holes, whose edge lies at the zone-boundary point k = (0, 0, 0.5): 3.79 mₑ along b, 30.9 at 17° from c and 63 at 17° from the normal to the bc plane, with a harmonic mean of 9.61. Their density-of-states mass, with all bands and valleys, is 10.1 mₑ. At the edge's own wavevector, the next band lies 0.33 eV lower. Among the states within 0.1 eV of the edge, that vertical distance falls to about 0.03 eV."]}, "run_times": {"this_property": ["r²SCAN single point with band energies, 6 runs (16 atoms, 36 k-points): from 5 s (bands at 53 k-points) to 22 s (bands at 234 k-points) on 16 vCPUs, summing to 86 s.", "BoltzTraP2, band interpolation and Boltzmann transport (16 atoms, 5 bands, 489 irreducible k-points): 14 s on 4 vCPUs (AMD EPYC).", "Together these used 24 vCPU-minutes."]}}